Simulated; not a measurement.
{"material": "P4₂/mnm MoO₂(100) on I-42d CuGaS₂(103)", "family": "metals on semiconductors and insulators", "design": {"substrate": "CuGaS2", "film": "MoO2 P4_2/mnm", "fit": 1}, "method": "One abrupt interface between two stoichiometric slabs in vacuum, at 0 K, with the film strained to the substrate. Indices are on the axes of each space group's standard setting. Each crystal was relaxed beforehand in r²SCAN+rVV10 in VASP. The learned potential PET-MAD ranked its faces and endings, and with D3 chose the arrangement, and but for magnetic metals and some other magnets set the film's thinning and inner displacements and each slab's far face, which DFT holds as they are. r²SCAN+rVV10 in our DFT code (PAW, 480 eV, dipole correction) relaxed up to 6 Å on each side of the interface, and the same atoms of each slab alone, for up to three pairs of endings. The values are those of the pair with the highest work of separation less the cost of its two cuts, which is the potential's less what the bare slabs gain in DFT. Band edges are those of the unstrained bulk crystals in HSE06, plus any spin–orbit shift from r²SCAN in VASP, lined up by the atoms' potentials in each slab's middle, and followed to the interface along any field there.", "check_against_measurements": {"summary": "The barriers were compared with published measurements on 249 pairs, whatever face was measured and with a pair's two barriers related by its measured gap, and were 0.45 eV off for electrons and 0.53 for holes (root mean square), with the largest misses on wide gaps. Their differences between two substrates under one metal beat predicting none, though for electrons only narrowly without the gaps of over 5 eV, but those between two metals on one substrate didn't: they were 0.44 eV off against 0.38, though 70% of those measured at 0.2 eV or more had the right sign. The works were compared with those of 62 pairs, mostly from liquid drops on ceramics or glass and then raised by 28% (the median by which the solid metals' calculated surface energies exceed their liquids' measured surface tensions), and were 0.76 J/m² too high on average, most of all on nitrides, SiC and diamond, and their differences were worse than predicting none (1.04 against 0.54 J/m²). The dipole is unchecked. Where two metals' barriers were calculated to differ by 0.65 eV or more, the measured difference was typically a third of that, so a ranking of metals is the calculation's, and may not hold in real contacts. The 25 electron barriers that were calculated at 0.6 eV or less, with 1.5 eV or more for holes, were 0.5 eV too low on average. About a fifth of the library was added after this comparison: most of its magnets, ordered alloys and semimetals, every crystal of over 24 atoms, and those with Pr, Nd or a noble gas. Eleven electron barriers with those metals, seven of them Cr's, were then 0.77 eV off, or 0.43 without Cr on BN, which was 2.2 eV too low. Three more were stopped unfinished.", "properties": {"electron barrier": {"bar": "missed, with an error in a change of substrate of 0.63 eV, against a bar of 0.40 and 1.31 for predicting no change", "least_change_taken_as_resolved": "0.65 eV"}, "hole barrier": {"bar": "missed, with an error in a change of substrate of 0.80 eV, against a bar of 0.40 and 1.71 for predicting no change", "least_change_taken_as_resolved": "0.8 eV"}}, "failed": {"a barrier's change between two metals on one substrate": "an error of 0.44 eV, against a bar of 0.40 and 0.38 for predicting no change", "work of separation": "an error in a change of 1.04 J/m², against a bar of 0.45 and 0.54 for predicting no change"}}, "known_limit": "Against measurements of liquid metals on crystals with a gap, this method's works of separation did worse than predicting no change. They are those of ideal, clean faces, and can be many times the measured ones, above all on diamond, SiC and nitrides. Our DFT code often warns that a k-mesh, which is shifted off Γ, lacks the crystal's symmetry. For 107 bulk crystals with that warning, the HSE06 gaps were within 0.1 eV of VASP's. Its effect on the slabs is untested.", "warnings": ["MoO₂ is taken to have no magnetic order, and so has no spin here, whether or not r²SCAN would give it a moment.", "Nothing tests how far the two crystals would react in time, or whether this interface could be grown. Other faces, endings or oxygen contents can give very different values."], "caution": "Some of these results are doubtful; see the notes after them.", "substrate": {"formula": "CuGaS2", "space_group": "I-42d", "lattice_lengths_A": [5.306, 5.306, 10.462], "face": "(103)", "cells_in_the_ending": 1, "outer_planes_before_relaxing": "S, Ga at 0.4 Å, S at 0.7 Å, Ga at 1.1 Å", "on_the_relaxed_bare_face": "each element's outermost atom lies at a depth of 0.0 Å for S, 1.0 Å for Ga and 1.9 Å for Cu", "hse06_gap_eV": 2.18, "r2scan_rvv10_gap_without_spin_orbit_coupling_eV": 1.28, "spin_orbit_coupling_included": true, "bare_ionisation_energy_eV": 6.55, "bare_electron_affinity_eV": 4.37}, "film": {"formula": "MoO2", "space_group": "P4_2/mnm", "lattice_lengths_A": [4.912, 4.912, 2.706], "face": "(100)", "cells_in_the_ending": 1, "outer_planes_before_relaxing": "O, Mo at 1.1 Å, O at 2.1 Å, O at 2.5 Å", "on_the_relaxed_bare_face": "each element's outermost atom lies at a depth of 0.0 Å for O and 1.3 Å for Mo", "note": "The lattice lengths are the unstrained crystal's, and the bare levels the strained film's.", "bare_work_function_eV": 6.32}, "fit": "4 cells of MoO₂(100) on 1 of CuGaS₂(103), with [001] along [010], in 50.5 Å² and 124 atoms; the film is strained by −2.0% and −3.1% in the plane and +2.8% along its normal", "values": {"electron_barrier_eV": 1.59, "hole_barrier_eV": 0.6, "work_of_separation_J_per_m2": 1.09, "shortest_distance_across_A": 1.88, "interface_dipole_eV": 0.36}, "standard_errors": {"electron_barrier_eV": 0.2, "hole_barrier_eV": 0.2, "interface_dipole_eV": 0.2}, "definitions": {"electron_barrier_eV": "The substrate's conduction edge less the Fermi level.", "hole_barrier_eV": "The Fermi level less the substrate's valence edge.", "work_of_separation_J_per_m2": "The energy to part the interface into two relaxed slabs, with the film still strained.", "shortest_distance_across_A": "The shortest distance between an atom of the substrate and one of the film.", "interface_dipole_eV": "How far joining raises the film's levels against the substrate's, from where a common vacuum level puts them.", "standard_errors": "Rough allowances for tied endings, a field in a slab, charge in r²SCAN's bands or a semimetal's gap on the k-mesh. They aren't statistical, and leave out the method's own error."}, "search": ["the learned potential PET-MAD, with D3's dispersion, relaxed 32 placings of 2 pairs of endings, and has a work of separation of 0.87 J/m² for this one", "CuGaS₂ ends, before relaxing and in one cell of its face, in S, Ga at 0.4 Å, S at 0.7 Å, Ga at 1.1 Å", "MoO₂ ends, before relaxing and in one cell of its face, in O, Mo at 1.1 Å, O at 2.1 Å, O at 2.5 Å"], "other_endings": ["in the same DFT with CuGaS₂ ending in Cu, S at 0.4 Å, Cu at 0.7 Å, S at 1.1 Å, which ranks 0.16 J/m² behind: electron barrier 1.31 eV, hole barrier 0.88 eV, dipole +1.05 eV and work of separation 0.92 J/m², with a bare ionisation energy of 6.14 eV for CuGaS₂ and O–Cu nearest across (its joined cell's furthest atom, of S, moved 1.14 Å)"], "bonding": "shortest distance across 1.88 Å (O–Ga, the film's atom first); contacts within 1.17 times their covalent radii and 0.7 Å of both atoms' shortest: O–Ga 4.0 per nm² at 1.88–1.98 Å, Mo–S 2.0 per nm² at 2.38 Å", "structure": {"cell_A": [[5.306, 0.0, 0.0], [-2.653, 9.524, 0.0], [0.0, 0.0, 50.4]], "symbols": "Cu S Cu S Ga S Ga S Cu S Cu S Ga S Ga S Cu S Cu S Ga S Ga S Cu S Cu S Ga S Ga S Cu S Cu S Ga S Ga S Cu S Cu S Ga S Ga S Cu S Cu S Ga S Ga S Cu S Cu S Ga S Ga S O Mo O O Mo O O Mo O O Mo O O Mo O O Mo O O Mo O O Mo O O Mo O O Mo O O Mo O O Mo O O Mo O O Mo O O Mo O O Mo O O Mo O O Mo O O Mo O O Mo O", "substrate_atoms": 64, "positions_from_the_learned_potential_A": [[2.53, 0.66, 7.62], [-1.63, 8.85, 6.99], [-0.43, 7.23, 8.01], [-1.42, 5.26, 7.61], [-0.41, 3.71, 8.69], [4.03, 1.62, 8.78], [2.72, 9.22, 8.97], [1.33, 7.41, 9.4], [2.85, 5.6, 9.6], [1.33, 3.84, 10.13], [2.58, 1.97, 10.53], [1.31, 0.11, 10.88], [0.02, 7.83, 11.22], [-1.34, 6.01, 11.58], [0.0, 4.2, 11.99], [3.98, 2.36, 12.33], [-0.0, 0.53, 12.69], [1.33, 8.23, 13.06], [2.65, 6.4, 13.42], [1.33, 4.58, 13.79], [2.65, 2.75, 14.15], [1.32, 0.92, 14.52], [-0.0, 8.62, 14.88], [-1.33, 6.79, 15.24], [0.0, 4.97, 15.61], [3.98, 3.14, 15.97], [-0.0, 1.31, 16.34], [1.33, 9.01, 16.7], [2.65, 7.18, 17.07], [1.32, 5.36, 17.43], [2.65, 3.53, 17.79], [1.33, 1.7, 18.16], [-0.0, 9.4, 18.52], [-1.32, 7.57, 18.89], [-0.0, 5.75, 19.25], [3.98, 3.92, 19.62], [-0.0, 2.09, 19.98], [3.98, 0.27, 20.34], [2.65, 7.96, 20.71], [1.33, 6.13, 21.07], [2.65, 4.31, 21.44], [1.33, 2.48, 21.8], [2.65, 0.66, 22.17], [-1.33, 8.36, 22.53], [0.0, 6.53, 22.89], [3.98, 4.7, 23.26], [-0.0, 2.87, 23.62], [3.98, 1.04, 23.99], [2.65, 8.73, 24.36], [1.32, 6.92, 24.71], [2.67, 5.11, 25.11], [1.34, 3.27, 25.42], [2.67, 1.43, 25.82], [-1.33, 9.15, 26.16], [0.01, 7.33, 26.57], [-1.34, 5.51, 26.94], [-0.02, 3.67, 27.21], [4.02, 1.82, 27.62], [2.63, 9.48, 28.02], [1.29, 7.71, 28.36], [2.51, 5.85, 28.68], [1.27, 4.01, 29.02], [2.44, 2.1, 29.24], [1.39, 0.13, 29.79], [2.87, 5.81, 43.41], [-1.11, 6.0, 42.05], [2.87, 2.41, 41.18], [-1.11, 4.71, 40.72], [2.87, 3.65, 39.56], [4.2, 2.56, 38.53], [2.87, 4.95, 38.17], [-1.11, 6.01, 37.07], [2.85, 2.36, 36.06], [-1.11, 4.68, 35.54], [2.76, 3.57, 34.6], [4.25, 2.48, 33.7], [2.9, 4.71, 32.89], [-1.16, 6.02, 32.13], [2.91, 2.22, 31.07], [2.87, 1.05, 43.41], [4.2, 1.24, 42.05], [0.22, 7.17, 41.18], [1.55, 9.47, 40.72], [0.22, 8.41, 39.56], [1.55, 7.32, 38.53], [2.87, 0.19, 38.17], [4.2, 1.24, 37.07], [0.22, 7.1, 35.97], [4.17, 0.01, 35.59], [0.31, 8.41, 34.51], [1.56, 7.23, 33.39], [2.85, 0.12, 32.83], [4.28, 1.42, 32.21], [0.2, 6.37, 30.84], [0.22, 5.81, 43.41], [1.54, 6.0, 42.05], [0.22, 2.41, 41.18], [1.55, 4.71, 40.72], [0.22, 3.65, 39.56], [1.55, 2.56, 38.53], [0.22, 4.95, 38.17], [1.55, 6.01, 37.07], [0.25, 2.37, 36.06], [1.58, 4.77, 35.61], [0.36, 3.61, 34.6], [1.55, 2.42, 33.52], [0.24, 4.9, 33.01], [1.63, 5.96, 32.06], [0.09, 2.49, 31.15], [0.22, 1.05, 43.41], [1.54, 1.24, 42.05], [2.87, 7.17, 41.18], [-1.11, 9.47, 40.72], [2.87, 8.41, 39.56], [-1.11, 7.32, 38.53], [0.22, 0.19, 38.17], [1.55, 1.24, 37.07], [2.87, 7.1, 36.01], [-1.11, 9.46, 35.51], [2.74, 8.38, 34.56], [-1.14, 7.32, 33.45], [0.17, 0.05, 33.02], [1.33, 1.2, 31.93], [2.94, 6.17, 30.56]], "relaxed_positions_A": [[2.53, 0.66, 7.62], [-1.63, 8.85, 6.99], [-0.43, 7.23, 8.01], [-1.42, 5.26, 7.61], [-0.41, 3.71, 8.69], [4.03, 1.62, 8.78], [2.72, 9.22, 8.97], [1.33, 7.41, 9.4], [2.85, 5.6, 9.6], [1.33, 3.84, 10.13], [2.58, 1.97, 10.53], [1.31, 0.11, 10.88], [0.02, 7.83, 11.22], [-1.34, 6.01, 11.58], [0.0, 4.2, 11.99], [3.98, 2.36, 12.33], [0.0, 0.53, 12.69], [1.33, 8.23, 13.06], [2.65, 6.4, 13.42], [1.33, 4.58, 13.79], [2.65, 2.75, 14.15], [1.32, 0.92, 14.52], [0.0, 8.62, 14.88], [-1.33, 6.79, 15.24], [0.0, 4.97, 15.61], [3.98, 3.14, 15.97], [0.0, 1.31, 16.34], [1.33, 9.01, 16.7], [2.65, 7.18, 17.07], [1.32, 5.36, 17.43], [2.65, 3.53, 17.79], [1.33, 1.7, 18.16], [0.0, 9.4, 18.52], [-1.32, 7.57, 18.89], [0.0, 5.75, 19.25], [3.98, 3.92, 19.62], [0.0, 2.09, 19.98], [3.98, 0.27, 20.34], [2.65, 7.96, 20.71], [1.33, 6.13, 21.07], [2.65, 4.31, 21.44], [1.33, 2.48, 21.8], [2.65, 0.66, 22.17], [-1.33, 8.36, 22.53], [0.0, 6.53, 22.89], [3.98, 4.7, 23.26], [0.0, 2.87, 23.62], [3.98, 1.04, 23.99], [2.64, 8.73, 24.35], [1.32, 6.91, 24.72], [2.67, 5.1, 25.11], [1.33, 3.27, 25.43], [2.65, 1.42, 25.8], [-1.33, 9.13, 26.15], [0.01, 7.31, 26.57], [-1.35, 5.5, 26.96], [-0.03, 3.67, 27.22], [4.02, 1.8, 27.59], [2.6, 9.45, 27.97], [1.25, 7.69, 28.4], [2.51, 5.85, 28.72], [1.28, 3.99, 29.04], [2.44, 2.07, 29.2], [1.33, 0.13, 29.75], [2.88, 5.78, 43.39], [-1.1, 5.97, 42.03], [2.88, 2.38, 41.16], [-1.1, 4.68, 40.7], [2.88, 3.62, 39.54], [4.21, 2.53, 38.51], [2.88, 4.92, 38.15], [-1.1, 5.98, 37.05], [2.85, 2.34, 36.04], [-1.09, 4.66, 35.51], [2.76, 3.55, 34.56], [4.26, 2.43, 33.7], [2.86, 4.68, 32.83], [-1.11, 5.96, 32.14], [2.97, 2.13, 31.01], [2.88, 1.02, 43.39], [4.2, 1.21, 42.03], [0.22, 7.14, 41.16], [1.55, 9.45, 40.7], [0.23, 8.38, 39.54], [1.55, 7.29, 38.51], [2.88, 0.16, 38.15], [4.21, 1.22, 37.05], [0.23, 7.07, 35.96], [4.18, -0.02, 35.58], [0.31, 8.4, 34.48], [1.53, 7.18, 33.38], [2.87, 0.09, 32.85], [4.32, 1.39, 32.18], [0.16, 6.21, 30.75], [0.22, 5.78, 43.39], [1.55, 5.97, 42.03], [0.22, 2.38, 41.16], [1.55, 4.68, 40.7], [0.23, 3.62, 39.54], [1.55, 2.53, 38.51], [0.23, 4.92, 38.15], [1.55, 5.98, 37.05], [0.26, 2.34, 36.06], [1.58, 4.75, 35.59], [0.39, 3.55, 34.58], [1.57, 2.33, 33.55], [0.21, 4.75, 32.95], [1.52, 5.91, 32.06], [0.2, 2.55, 31.25], [0.22, 1.02, 43.39], [1.55, 1.21, 42.03], [2.88, 7.14, 41.16], [-1.1, 9.45, 40.7], [2.88, 8.38, 39.54], [-1.1, 7.29, 38.51], [0.23, 0.16, 38.15], [1.55, 1.22, 37.05], [2.87, 7.07, 36.0], [-1.11, 9.42, 35.52], [2.73, 8.34, 34.53], [-1.12, 7.28, 33.45], [0.17, -0.0, 33.01], [1.35, 1.14, 31.91], [2.9, 6.15, 30.63]], "largest_force_eV_per_A": 0.053}, "notes_on_the_results": {"warnings": ["The Fermi level has reached r²SCAN's own valence band, whose carriers hold it back, so the barriers are less sure. The edges are read just behind the relaxed atoms."]}, "run_times": ["structure search with the learned potential PET-MAD and D3 (124 atoms): 347 s on 16 vCPUs (AMD EPYC).", "r²SCAN+rVV10 potentials and edges of a bulk crystal in our DFT code (8 atoms): 7 s on 16 vCPUs (AMD EPYC).", "HSE06 band edges of a bulk crystal in our DFT code (8 atoms): 11 s on 16 vCPUs (AMD EPYC).", "r²SCAN+rVV10 relaxation of a slab in our DFT code, 5 runs (60 to 124 atoms): 55 to 1,124 s each on 16 vCPUs (AMD EPYC, Intel Xeon).", "r²SCAN+rVV10 single point of a slab in our DFT code, 5 runs (60 to 124 atoms): 39 to 541 s each on 16 vCPUs (AMD EPYC, Intel Xeon)."]}